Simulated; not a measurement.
{"formula": "RaEuAgS3", "space_group": "C2/m", "property": "orbital make-up of the electronic states", "method": {"name": "r²SCAN+rVV10, with Löwdin's projections of the states", "program": "our DFT code", "known_error": "In our tests on 61 crystals, our DFT code and VASP agreed within 0.05 eV on a centre and 1 point on a share nine times in ten, but another choice of orbitals often changes a share by 10 to 60% of itself, and typically moves a centre by 0.1 eV, or by 0.3 for an early metal's d and 0.7 for a metal's p."}, "notes": ["Our DFT code projects the states on free atoms' orbitals, made orthogonal by Löwdin's method, and our own script averages over energy, so counts and shares are approximate.", "A shell's centre is the mean energy of the middle 80% of its filled states, over all its element's atoms, and its marks are the means around their 10% and 90% points. Its count includes its share of the bonds, so a formally empty shell has one too.", "Energies are from the Fermi level, and states are counted down to −12 eV, or −17 for Eu 5d and S 3p. A shell may have gaps between its marks, so its centre is a mean and needn't be a level. Weight in a distant band can pull a mark far out, and the centre too.", "Densities of states are of both spins, and are converged to about 5%, except beside narrow peaks and in dips. Those at the Fermi level are averaged over about 0.1 eV, so beside a steep edge they take in its tail.", "The rest of the states lies in shells that aren't named, such as most elements' outer s, or in no orbital, as between the atoms. Most metals' empty p shells aren't projected on, so their neighbours' counts and shares take in part of that weight.", "The empty d shell of Ra is projected on for the shares, and not for the counts.", "The d shells of Ra and Eu are wide enough to take in part of the neighbours' states, so their weight in the filled states and at the Fermi level can be too high.", "These states are calculated without spin–orbit coupling, which would split Eu 4f.", "The remaining notes are on the crystal's structure and ground state.", "Nearly all the compounds of Ra from which the hull is built are copies of like elements' compounds, so a missing competing phase is likelier than usual.", "r²SCAN can make the volume of a compound of divalent Eu 5% too small."], "caution": "The crystal's structure or ground state is in some doubt; see the notes after the results.", "structure": {"cell": {"a": 17.372, "b": 4.224, "c": 8.766, "beta": 104.52}, "sites": [["Ag", "4i", 0.0027, 0, 0.7], ["Ra", "4i", 0.3619, 0, 0.9332], ["Eu", "4i", 0.3363, 0, 0.4195], ["S", "2a", 0, 0, 0], ["S", "2d", 0, 0.5, 0.5], ["S", "4i", 0.1661, 0, 0.3638], ["S", "4i", 0.1664, 0, 0.7985]], "relaxed_in": "r²SCAN+rVV10", "starting_structure": "a guess, made by putting other elements into another crystal's structure, with its cell estimated from like compounds, by learned potentials and a fit to DFT's volumes"}, "values": {"filled_shells": {"Ag 4d": {"electrons_per_atom": 9.8, "centre_eV": -3.39, "lower_mark_eV": -4.2, "upper_mark_eV": -1.7}, "Eu 5d": {"electrons_per_atom": 1.7, "centre_eV": null, "lower_mark_eV": null, "upper_mark_eV": -1.5}, "Eu 4f": {"electrons_per_atom": 6.5, "centre_eV": -0.7, "lower_mark_eV": -1.2, "upper_mark_eV": -0.3}, "S 3p": {"electrons_per_atom": 4.9, "centre_eV": -2.13, "lower_mark_eV": -4.0, "upper_mark_eV": -0.8}}, "states_at_the_fermi_level_per_eV_per_atom": 0.69, "mean_states_per_eV_per_atom_in_ranges_from_the_fermi_level": {"−1.5 to 0 eV": 1.29, "−0.3 to 0 eV": 0.78, "0 to 0.3 eV": 0.5, "0 to 1.5 eV": 0.11}, "shares_at_the_fermi_level_percent": {"Eu 4f": 59, "S 3p": 30, "Ag 4d": 7, "Ra 6d": 1, "Eu 5d": 1, "the rest": 3}, "states_at_the_fermi_level_per_eV_per_atom_of_its_element": {"Ag 4d": 0.29, "Ra 6d": 0.051, "Eu 5d": 0.044, "Eu 4f": 2.42, "S 3p": 0.41}}, "ground_state": {"method": "r²SCAN+rVV10", "program": "our DFT code", "energy_above_hull_meV_per_atom": 29, "magnetic_order": "ferromagnetic", "kind_of_order_is_decided_in_this_method": false}, "notes_on_the_results": {"notes": ["Part of Eu 5d lies far down, among the s bands, which pull its lower mark down to −12.2 eV, and can pull its centre too, which comes out at −4.29 eV, so neither is given as a value.", "Within 1.5 eV of the Fermi level the density of states, per eV and atom and averaged over about 0.1 eV, is highest (2.17) at −0.55 eV. It stays above half of that from −1.13 to −0.38 eV. Within 1.5 eV of the Fermi level it is lowest (0.000) at +1.05 eV.", "The remaining notes are on the crystal's structure and ground state.", "The magnetic order is undecided, since the lowest states are too close to rank with confidence.", "r²SCAN puts europium's filled 4f states too high, which often closes a gap, and then makes its magnetic order unreliable. In that functional the crystal's electrons nearly fill whole bands, so the real one may well be a semiconductor.", "r²SCAN+rVV10 can choose the wrong magnetic order in a metal."]}, "run_times": {"this_property": ["Our DFT code, r²SCAN+rVV10 single point with density of states, 2 runs (12 atoms, 405 k-points, 2,048-point k-mesh for the density of states, spin-polarised): 11 to 17 min each on 16 vCPUs (Intel Xeon).", "Of these, the runs added for the analysis of the shells (methods run: r²SCAN+rVV10) used 4.5 vCPU-hours.", "Of these, the runs added for the analysis of the Fermi level (methods run: r²SCAN+rVV10) used 2.9 vCPU-hours.", "A calculation may also rest on runs that weren't added for it."]}}